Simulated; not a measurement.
{"property": "how strain changes a point defect's energies", "host": "zircon-type HfSiO4", "formula": "HfSiO4", "defect": "N on a site of O paired with Ti on a site of Hf", "symbol": "N_O–Ti_Hf", "method": "Plane-wave PAW DFT, in a supercell of 180 sites with one k-point away from Γ, Gaussian smearing of 0.01 eV and no symmetry, at 0 K and without vibrations, dispersion or spin–orbit coupling. Each charge starts from its own lowest site, structure and spin, which a search of many sites, rebonded shapes and random moves had found in r²SCAN and HSE06, without strain and with an older build. HSE06 relaxed the atoms to 0.005 eV/Å without strain, and to 0.01 at each strain of the series. DD-r²SCAN and r²SCAN each moved the atoms again, without strain. Each method has its own lattice and elastic constants, and its cutoff's middle is 510 eV in HSE06, 570 eV in DD-r²SCAN and 570 eV in r²SCAN. DD-r²SCAN is a dielectric-dependent global hybrid on r²SCAN, whose 26.9% of exact exchange is the inverse of r²SCAN's optical permittivity. Each relaxed cell was searched for lower electronic states, with an open shell's net spin held. A strained one starts from the unstrained structure and magnetic order, so another form may come lower under strain. Dipoles come from the stress less the perfect supercell's, averaged over the defect's own symmetry. Charged formation energies have Kumagai and Oba's correction, with r²SCAN's static permittivity and its slope in the strain. Their dipoles take the band edge's own slope, in place of the program's estimated offset.", "known_error": "Against measurements, and as a share of their mean size, HSE06 missed the volumes of 12 dopants in Si, Ge, GaAs and diamond by 20% on average, the pressure shifts of 16 levels in Si, Ge, GaAs and InP by 19%, and the traceless dipoles of 6 defects in Si and diamond by 26%, with every clear sign right. Most of those levels' shifts are largely the band's own. No other host was checked, and so no oxide or nitride.", "definitions": "Strain and stress are positive in tension. The conventional cell's a lies along x and its b in the plane of x and y, and tensors are listed as xx, yy, zz, yz, xz and xy. The elastic dipole is minus the formation energy's slope in the strain, with the atoms' chemical potentials fixed. The relaxation volume is that energy's slope in the pressure, where 1 Å³ is 6.24 meV/GPa. It's the crystal's change of volume at a fixed number of sites. An atom's listed neighbours are only its nearest, and may leave out bonds that are over about a tenth longer. A charged defect's values depend on where its electrons go, and have the Fermi level tied to the valence band's top unless they name the conduction band. Where a strain splits either edge, dipoles and slopes take its mean, while the series takes the highest valence state and the lowest conduction one. Under biaxial strain the crystal is a film on the named plane with a free face, and under uniaxial stress a bar along the named direction with free sides, both by linear elasticity. Slopes are for the printed orientation under each equivalent plane or direction. The series takes at each sign the one that lowers the energy most, as if the defect could turn. Each charge is oriented and turned by itself, so the difference of two charges' printed slopes needn't be a level's. The values hold only for the printed form and its copies under the host's symmetry. Any form on an unlike site or along an unlike bond wasn't strained, though it can lie close in energy and have slopes of the other sign.", "notes": ["By the search it can also take the charge -3, -2, +2, +3, +4 and +5, at which it wasn't strained.", "All the methods share a supercell and k-point that needn't have the host's symmetry. Where an unpaired electron has nearly equal orbitals to choose from, that can pick one or turn the dipole."], "host_crystal": {"space_group": "I4_1/amd", "a_b_c_Å": {"HSE06": [6.591, 6.591, 5.958], "DD-r²SCAN": [6.552, 6.552, 5.937], "r²SCAN": [6.581, 6.581, 5.971]}, "volume_per_atom_Å3": {"HSE06": 10.78, "DD-r²SCAN": 10.62, "r²SCAN": 10.78}, "bulk_modulus_GPa": {"HSE06": 231, "DD-r²SCAN": 248, "r²SCAN": 235}, "elastic_constants_in_HSE06_GPa": {"C11": 438, "C12": 66, "C13": 155, "C33": 507, "C44": 116, "C66": 53}, "band_gap_eV": {"HSE06": 7.24, "DD-r²SCAN": 8.67, "r²SCAN": 5.99}, "gap_under_pressure_meV_per_GPa": {"HSE06": 24.6, "DD-r²SCAN": 24.3, "r²SCAN": 24.8}, "dipole_to_add_per_unit_charge_for_the_conduction_band_in_HSE06_eV": [5.8, 5.8, 5.3, 0.0, 0.0, 0.0]}, "states": [{"charge": 1, "net_spin_μB": 0, "structure_in_HSE06": {"point_group_within_0.1_Å": "1", "in_words": "One N has 1 O at 1.47 Å, 1 Si at 1.77 Å, 1 Ti at 2.14 Å and 1 Hf at 2.32 Å, and lies 0.48 Å from a site of O, which in the perfect crystal has 3 neighbours at a mean 2.00 Å. One Ti has 6 O at 1.92 to 2.21 Å, 1 N at 2.14 Å and 1 O at 2.46 Å, and lies 0.19 Å from a site of Hf, which in the perfect crystal has 8 neighbours at a mean 2.19 Å. The host's other largest moves are O by 0.90 Å and O by 0.42 Å.", "nearest_atoms_Å": ["Ti 0.51 0.29 0.90", "N -0.51 -0.29 -0.89", "O 0.10 -1.41 -0.15", "Si 0.66 0.07 -2.17", "O 0.50 2.14 0.39", "O 2.50 0.13 1.23", "O -1.51 0.18 1.27", "O 0.50 1.31 2.69", "O 0.51 -1.11 2.61", "Hf -2.78 0.08 -0.63", "O 1.87 0.21 -1.16", "O 0.49 -3.98 0.47"]}, "Bader_charges_and_volumes_in_HSE06": "N -1.05 e and 11.7 Å³; Ti +2.43 e and 7.1 Å³; the perfect host's Hf +2.85 e and 9.4 Å³; the perfect host's O -1.54 e and 13.1 Å³; the perfect host's Si +3.30 e and 2.8 Å³", "elastic_dipole_eV": {"HSE06": [-4.3, -7.3, -0.2, 0.3, -2.5, 2.6], "DD-r²SCAN": [-5.0, -9.0, -0.8, 0.8, -2.6, 2.8], "r²SCAN": [-4.0, -7.8, -0.1, 0.8, -2.4, 2.7]}, "relaxation_volume_Å3": {"HSE06": -3.2, "DD-r²SCAN": -3.6, "r²SCAN": -3.1}, "relaxation_volume_with_the_Fermi_level_at_the_conduction_band_Å3": {"HSE06": 0.8, "DD-r²SCAN": 0.3, "r²SCAN": 0.8}, "slopes_of_the_formation_energy": {"meV_per_%_of_biaxial_strain": {"(0 0 1)": {"HSE06": 115, "DD-r²SCAN": 135, "r²SCAN": 117}}, "meV_per_%_of_strain_under_uniaxial_stress": {"[1 0 0]": {"HSE06": 39, "DD-r²SCAN": 43, "r²SCAN": 36}, "[0 1 0]": {"HSE06": 70, "DD-r²SCAN": 85, "r²SCAN": 76}}}}, {"charge": 0, "net_spin_μB": 1, "structure_in_HSE06": {"point_group_within_0.04_Å": "m", "in_words": "One N has 1 Si at 1.73 Å, 1 Ti at 2.06 Å and 1 Hf at 2.31 Å, and lies on a site of O, which in the perfect crystal has 3 neighbours at a mean 2.00 Å. One Ti has 7 O at 2.02 to 2.26 Å and 1 N at 2.06 Å, and lies on a site of Hf, which in the perfect crystal has 8 neighbours at a mean 2.19 Å. The largest moments, in μB, are 0.76 on N.", "nearest_atoms_Å": ["Ti 0.00 1.00 0.22", "N 0.00 -1.01 -0.22", "Si 0.00 -2.34 -1.33", "O 0.00 2.97 -0.23", "O -1.99 0.95 0.61", "O 1.99 0.95 0.61", "O 0.00 2.16 2.07", "O 1.21 0.98 -1.69", "O -1.21 0.98 -1.69", "O 0.00 -0.24 2.11", "Hf 0.00 -2.31 1.69"]}, "Bader_charges_and_volumes_in_HSE06": "N -1.37 e and 13.9 Å³; Ti +2.47 e and 7.0 Å³", "elastic_dipole_eV": {"HSE06": [-8.8, -5.9, -3.9, 1.1, 0.0, 0.0], "DD-r²SCAN": [-9.5, -6.1, -4.0, 1.1, 0.0, 0.0], "r²SCAN": [-8.1, -5.3, -3.0, 1.1, 0.0, 0.0]}, "relaxation_volume_Å3": {"HSE06": -4.6, "DD-r²SCAN": -4.5, "r²SCAN": -4.0}, "slopes_of_the_formation_energy": {"meV_per_%_of_biaxial_strain": {"(0 0 1)": {"HSE06": 123, "DD-r²SCAN": 132, "r²SCAN": 115}}, "meV_per_%_of_strain_under_uniaxial_stress": {"[1 0 0]": {"HSE06": 74, "DD-r²SCAN": 81, "r²SCAN": 70}, "[0 1 0]": {"HSE06": 43, "DD-r²SCAN": 45, "r²SCAN": 40}}}}, {"charge": -1, "net_spin_μB": 0, "structure_in_HSE06": {"point_group_within_0.1_Å": "m", "in_words": "One N has 1 Si at 1.68 Å, 1 Ti at 1.79 Å and 1 Hf at 2.25 Å, and lies on a site of O, which in the perfect crystal has 3 neighbours at a mean 2.00 Å. One Ti has 1 N at 1.79 Å and 6 O at 2.08 to 2.29 Å, and lies 0.23 Å from a site of Hf, which in the perfect crystal has 8 neighbours at a mean 2.19 Å.", "nearest_atoms_Å": ["Ti 0.00 0.87 0.19", "N 0.00 -0.88 -0.19", "Si 0.00 -2.16 -1.28", "O -2.02 1.08 0.63", "O 2.02 1.08 0.63", "O 0.00 -0.09 2.15", "O 1.22 1.10 -1.69", "Hf 0.00 -2.13 1.68", "O -1.22 1.10 -1.69", "O 0.00 3.14 -0.18"]}, "Bader_charges_and_volumes_in_HSE06": "N -1.75 e and 14.1 Å³; Ti +2.38 e and 7.4 Å³", "elastic_dipole_eV": {"HSE06": [-5.2, -3.8, 0.3, 1.2, 0.0, 0.0], "DD-r²SCAN": [-5.7, -4.8, 0.1, 1.3, 0.0, 0.0], "r²SCAN": [-4.7, -4.0, 0.5, 1.2, 0.0, 0.0]}, "relaxation_volume_Å3": {"HSE06": -2.4, "DD-r²SCAN": -2.6, "r²SCAN": -2.2}, "relaxation_volume_with_the_Fermi_level_at_the_conduction_band_Å3": {"HSE06": -6.3, "DD-r²SCAN": -6.5, "r²SCAN": -6.2}, "slopes_of_the_formation_energy": {"meV_per_%_of_biaxial_strain": {"(0 0 1)": {"HSE06": 92, "DD-r²SCAN": 106, "r²SCAN": 90}}, "meV_per_%_of_strain_under_uniaxial_stress": {"[1 0 0]": {"HSE06": 51, "DD-r²SCAN": 55, "r²SCAN": 46}, "[0 1 0]": {"HSE06": 37, "DD-r²SCAN": 45, "r²SCAN": 39}}}}], "levels": [{"transition": "(+1/0)", "notes": ["These charges' lowest forms are different centres, on unlike sites, along unlike axes or with their parts exchanged. So this level and its shifts hold only if the defect can move from one to the other."], "above_the_valence_band_eV": {"HSE06": 1.86, "DD-r²SCAN": 2.28, "r²SCAN": 0.78}, "growth_of_its_distance_from_the_valence_band_meV_per_GPa": {"HSE06": -9, "DD-r²SCAN": -5, "r²SCAN": -5}, "growth_of_its_distance_from_the_conduction_band_meV_per_GPa": {"HSE06": 33, "DD-r²SCAN": 30, "r²SCAN": 30}}, {"transition": "(0/-1)", "above_the_valence_band_eV": {"HSE06": 2.23, "DD-r²SCAN": 3.1, "r²SCAN": 1.47}, "growth_of_its_distance_from_the_valence_band_meV_per_GPa": {"HSE06": 14, "DD-r²SCAN": 12, "r²SCAN": 11}, "growth_of_its_distance_from_the_conduction_band_meV_per_GPa": {"HSE06": 11, "DD-r²SCAN": 13, "r²SCAN": 14}}], "agreement_of_the_methods": "Each of the defect's volumes and slopes has 3 methods. Of the 18 that aren't close to zero, they agree on every sign, and their range is a median 15% of the largest size. They agree on the order of the charges' volumes.", "series_in_HSE06": {"hydrostatic_pressure": {"volume_change_%": [-1.5, 0.0, 1.5], "pressure_GPa": [3.61, 0.0, -3.33], "band_gap_eV": [7.323, 7.238, 7.152], "charge_+1": {"change_in_formation_energy_meV": [-78, 0, 52], "the_same_at_the_conduction_band_meV": [7, 0, -34], "mean_distance_from_N_to_its_1_nearest_O_Å": [1.469, 1.471, 1.471], "mean_distance_from_Ti_to_its_5_nearest_O_Å": [2.013, 2.021, 2.028]}, "charge_0": {"change_in_formation_energy_meV": [-103, 0, 96], "mean_distance_from_N_to_its_1_nearest_Si_Å": [1.723, 1.731, 1.739], "mean_distance_from_Ti_to_its_6_nearest_O_Å": [2.115, 2.127, 2.139]}, "charge_-1": {"change_in_formation_energy_meV": [-60, 0, 42], "mean_distance_from_N_to_its_1_nearest_Si_Å": [1.674, 1.683, 1.691], "mean_distance_from_Ti_to_its_1_nearest_N_Å": [1.795, 1.791, 1.786]}, "(+1/0)_between_different_centres_above_the_valence_band_eV": [1.837, 1.862, 1.905], "(0/-1)_above_the_valence_band_eV": [2.268, 2.226, 2.172]}, "biaxial_strain_on_(0 0 1)": {"strain_%": [-2.0, -1.0, 0.0, 1.0, 2.0], "stress_GPa": [-9.11, -4.33, 0.0, 3.88, 7.31], "volume_change_per_unit_strain": 1.39, "band_gap_eV": [7.374, 7.32, 7.238, 7.15, 7.062], "rise_of_the_valence_top_beyond_its_mean_slope_meV": [-2, 1, 0, 5, 11], "charge_+1": {"change_in_formation_energy_meV": [-302, -130, 0, 94, 146], "the_same_at_the_conduction_band_meV": [-167, -48, 0, 6, -31], "mean_distance_from_N_to_its_1_nearest_O_Å": [1.467, 1.47, 1.471, 1.47, 1.469], "mean_distance_from_Ti_to_its_5_nearest_O_Å": [1.992, 2.007, 2.021, 2.036, 2.052]}, "charge_0": {"change_in_formation_energy_meV": [-287, -134, 0, 113, 204], "mean_distance_from_N_to_its_1_nearest_Si_Å": [1.725, 1.728, 1.731, 1.733, 1.735], "mean_distance_from_Ti_to_its_6_nearest_O_Å": [2.115, 2.12, 2.127, 2.134, 2.143]}, "charge_-1": {"change_in_formation_energy_meV": [-243, -109, 0, 70, 103], "mean_distance_from_N_to_its_1_nearest_Si_Å": [1.672, 1.677, 1.683, 1.687, 1.69], "mean_distance_from_Ti_to_its_1_nearest_N_Å": [1.79, 1.792, 1.791, 1.789, 1.785]}, "(+1/0)_between_different_centres_above_the_valence_band_eV": [1.877, 1.858, 1.862, 1.88, 1.921], "(0/-1)_above_the_valence_band_eV": [2.27, 2.25, 2.226, 2.182, 2.124]}, "uniaxial_stress_along_[1 0 0]_unless_another_is_named": {"strain_%": [-1.0, 0.0, 1.0], "stress_GPa": [-4.05, 0.0, 3.74], "volume_change_per_unit_strain": 0.66, "band_gap_eV": [7.277, 7.238, 7.197], "charge_+1": {"direction": ["[0 1 0]", null, "[1 0 0]"], "change_in_formation_energy_meV": [-80, 0, 33], "the_same_at_the_conduction_band_meV": [-41, 0, -8], "mean_distance_from_N_to_its_1_nearest_O_Å": [1.472, 1.471, 1.472], "mean_distance_from_Ti_to_its_5_nearest_O_Å": [2.016, 2.021, 2.031]}, "charge_0": {"direction": ["[1 0 0]", null, "[0 1 0]"], "change_in_formation_energy_meV": [-79, 0, 38], "mean_distance_from_N_to_its_1_nearest_Si_Å": [1.731, 1.731, 1.733], "mean_distance_from_Ti_to_its_6_nearest_O_Å": [2.119, 2.127, 2.126]}, "charge_-1": {"direction": ["[1 0 0]", null, "[0 1 0]"], "change_in_formation_energy_meV": [-57, 0, 23], "mean_distance_from_N_to_its_1_nearest_Si_Å": [1.68, 1.683, 1.685], "mean_distance_from_Ti_to_its_1_nearest_N_Å": [1.791, 1.791, 1.788]}, "(+1/0)_between_different_centres_above_the_valence_band_eV": [1.863, 1.862, 1.867], "(0/-1)_above_the_valence_band_eV": [2.248, 2.226, 2.21]}}, "run_times": ["HSE06 relaxation and search for lower states of the perfect supercell, in the DFT code (180 atoms): 38 s on one H200.", "HSE06 relaxation and search for lower states, in the DFT code, 3 runs (180 atoms): 44 to 58 s each on one H100.", "HSE06 relaxations and searches for lower states under strain of the perfect supercell, in the DFT code, 4 runs (180 atoms): 69 to 143 s each on one H200.", "HSE06 relaxations and searches for lower states under strain, in the DFT code, 3 runs (180 atoms): 267 to 340 s each on one H100.", "DD-r²SCAN relaxation and search for lower states of the perfect supercell, in the DFT code (180 atoms): 55 s on one H200.", "DD-r²SCAN relaxation and search for lower states, in the DFT code, 3 runs (180 atoms): 59 to 78 s each on one H100.", "r²SCAN relaxation and search for lower states of the perfect supercell, in the DFT code (180 atoms): 201 s on 16 vCPUs (AMD EPYC).", "r²SCAN relaxation and search for lower states, in the DFT code, 3 runs (180 atoms): 234 to 460 s each on 16 vCPUs (AMD EPYC 9755, Intel Xeon 6975P-C, Intel Xeon Platinum 8124M)."]}